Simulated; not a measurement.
{"formula": "SrCaZnAs2", "space_group": "Cmc2_1", "property": "phonon spectrum", "method": {"name": "harmonic phonons by finite displacements in r²SCAN+rVV10", "program": "The DFT code for the forces and phonopy 4.13 for the interpolation, with our own scripts for the force constants and sums", "known_error": "In our tests of r²SCAN on insulators without moments, the highest optical frequency at Γ, without any longitudinal shift, was typically 1.3% from the measured one (91 crystals) and the entropy at 298 K 1.2% (62), with nine in ten within about 6 and 4%, but one soft polar mode was 30% too low."}, "notes": ["The force constants are from frozen waves at 6 distinct wavevectors, on a superlattice that is at least 8 Å across.", "The LO–TO splitting is from Born charges and ε∞ found by perturbation theory with r²SCAN.", "On a superlattice under 10 Å across the displacements may be off by 5% or more, since it has few of the long waves on which they rest.", "The sums over the modes are given whether or not the crystal survives to each temperature, and leave out anharmonicity and thermal expansion.", "An instability between the calculated wavevectors could be missed, as could a weak one to a uniform strain.", "The Debye temperature is that of a Debye spectrum with the same mean frequency, and can lie far from the usual one, which rests on the sound waves.", "The dispersion's lines are in the reciprocal axes of the conventional cell, and run from Γ up to the wave that doubles the primitive cell. A point with * is interpolated, which is least sure for the lowest branches, and can make a real mode imaginary. At ζ = 0 the longitudinal modes have their shift for that direction. On a superlattice under 10 Å across, a low mode with * can be off by half or more, as one was in our test of HfVGe.", "Wavevectors q are in the reciprocal axes of the conventional cell. After ≡ comes the shortest equivalent one."], "caution": "The crystal's structure or ground state is in some doubt; see the notes after the results.", "values": {"has_imaginary_modes": false, "highest_frequency_cm-1": 263, "optical_frequencies_at_gamma_cm-1": [79, 82, 83, 86, 103, 107, 108, 110, 115, 124, 124, 145, 148, 153, 160, 163, 166, 176, 179, 180, 195, 204, 204, 219, 221, 224, 263], "frequencies_at_zone_boundary_cm-1": {"q = (1, 0, 1/2) ≡ (0, 1, 1/2)": [40, 40, 72, 72, 86, 86, 97, 97, 103, 103, 116, 116, 133, 133, 136, 136, 143, 143, 170, 170, 185, 185, 191, 191, 211, 211, 223, 223, 246, 246], "q = (1, 0, 0) ≡ (0, 1, 0)": [41, 58, 58, 65, 78, 85, 88, 93, 103, 109, 112, 115, 118, 128, 132, 142, 151, 165, 171, 178, 179, 185, 189, 194, 203, 205, 221, 230, 234, 259], "q = (0, 0, 1/2)": [43, 43, 61, 61, 64, 64, 97, 97, 110, 110, 128, 128, 130, 130, 131, 131, 150, 150, 174, 174, 177, 177, 193, 193, 211, 211, 223, 223, 249, 249], "q = (1/2, 1/2, 1/2)": [51, 51, 86, 86, 98, 98, 105, 105, 111, 111, 123, 123, 141, 141, 150, 150, 160, 160, 165, 165, 176, 176, 193, 193, 212, 212, 225, 225, 230, 230], "q = (1/2, 1/2, 0)": [76, 79, 83, 92, 93, 96, 102, 105, 108, 114, 119, 121, 135, 140, 141, 150, 153, 153, 160, 166, 174, 186, 189, 191, 194, 209, 221, 225, 244, 250]}, "dispersion_cm-1": {"(ζ, 0, 0)": {"ζ = 0": [0, 0, 0, 79, 82, 83, 86, 104, 107, 108, 110, 115, 124, 124, 145, 148, 153, 161, 163, 166, 176, 179, 180, 204, 204, 214, 219, 224, 251, 263], "ζ = 1/2*": [77, 80, 85, 87, 92, 93, 104, 106, 110, 112, 121, 126, 127, 136, 147, 149, 152, 156, 159, 165, 174, 186, 189, 192, 193, 209, 221, 226, 244, 249], "ζ = 1": [41, 58, 58, 65, 78, 85, 88, 93, 103, 109, 112, 115, 118, 128, 132, 142, 151, 165, 171, 178, 179, 185, 189, 194, 203, 205, 221, 230, 234, 259]}, "(0, ζ, 0)": {"ζ = 0": [0, 0, 0, 79, 82, 83, 87, 103, 107, 108, 110, 115, 124, 124, 148, 153, 160, 161, 164, 166, 177, 179, 195, 198, 204, 204, 221, 224, 236, 263], "ζ = 1/2*": [25, 32, 44, 70, 81, 87, 90, 93, 104, 110, 114, 115, 126, 128, 131, 150, 152, 163, 168, 176, 179, 180, 194, 194, 203, 205, 221, 226, 236, 261], "ζ = 1": [41, 58, 58, 65, 78, 85, 88, 93, 103, 109, 112, 115, 118, 128, 132, 142, 151, 165, 171, 178, 179, 185, 189, 194, 203, 205, 221, 230, 234, 259]}, "(0, 0, ζ)": {"ζ = 0": [0, 0, 0, 81, 82, 84, 86, 103, 107, 110, 110, 120, 124, 124, 145, 148, 153, 163, 164, 175, 176, 179, 180, 195, 204, 219, 221, 223, 235, 263], "ζ = 1/4*": [28, 34, 36, 74, 76, 77, 83, 105, 105, 111, 115, 123, 125, 128, 143, 148, 150, 152, 168, 176, 176, 179, 186, 194, 205, 218, 220, 223, 239, 259], "ζ = 1/2": [43, 43, 61, 61, 64, 64, 97, 97, 110, 110, 128, 128, 130, 130, 131, 131, 150, 150, 174, 174, 177, 177, 193, 193, 211, 211, 223, 223, 249, 249]}}, "density_of_states": {"bin_width_cm-1": 20, "percent_of_modes": [0, 1, 4, 6, 12, 13, 12, 11, 13, 8, 8, 8, 4, 0]}, "mean_frequency_cm-1": 146, "mean_frequency_by_element_cm-1": {"Sr": 109, "Ca": 193, "Zn": 132, "As": 148}, "debye_temperature_of_the_mean_frequency_K": 280, "widest_gap_cm-1": 0, "zero_point_energy_meV_per_atom": 27.1, "vibrational_free_energy_meV_per_atom": {"50 K": 27, "100 K": 22, "200 K": 1, "298 K": -32, "600 K": -175, "1000 K": -425}, "vibrational_entropy_J_per_K_mol_atoms": {"50 K": 4.0, "100 K": 13.0, "200 K": 27.1, "298 K": 36.4, "600 K": 53.4, "1000 K": 66.1}, "isochoric_heat_capacity_J_per_K_mol_atoms": {"50 K": 8.4, "100 K": 17.3, "200 K": 22.6, "298 K": 23.8, "600 K": 24.7, "1000 K": 24.8}, "isochoric_specific_heat_at_298_K_J_per_g_K": 0.347, "mean_on_site_force_constant_N_per_m": {"Sr": 69, "Ca": 94, "Zn": 77, "As": 106}, "rms_displacement_along_one_axis_at_298_K_Å": {"Sr": 0.11, "Ca": 0.096, "Zn": 0.105, "As": 0.092}, "rms_displacement_along_one_axis_at_0_K_Å": {"Sr": 0.046, "Ca": 0.05, "Zn": 0.048, "As": 0.042}, "rms_displacement_by_axis_at_298_K_Å": {"Sr": {"a": 0.095, "b": 0.095, "c": 0.136}, "Ca": {"a": 0.091, "b": 0.108, "c": 0.087}, "Zn": {"a": 0.091, "b": 0.105, "c": 0.117}, "As": {"a": 0.081, "b": 0.089, "c": 0.105}}}, "structure": {"cell": {"a": 4.261, "b": 16.57, "c": 6.993}, "sites": [["Sr", "4a", 0, 0.2024, 0], ["Ca", "4a", 0, 0.025, 0.3083], ["Zn", "4a", 0, 0.408, 0.1511], ["As", "4a", 0, 0.1641, 0.5573], ["As", "4a", 0, 0.44, 0.5195]], "relaxed_in": "r²SCAN+rVV10", "starting_structure": "a guess, made by putting other elements into another crystal's structure, and relaxing or resizing it with learned potentials"}, "ground_state": {"method": "r²SCAN+rVV10", "program": "dft", "energy_above_hull_meV_per_atom": 0, "magnetic_order": "none"}, "notes_on_the_results": {"notes": ["The optical frequencies at Γ are without the shift of the longitudinal modes, which takes none above the highest.", "The zone's boundary is listed only where a wave doubles the cell. The softest mode there has 46% of its kinetic energy on Sr, 35% on As and 13% on Zn. Sr moves furthest.", "The spectrum has no gap wider than 6 cm⁻¹.", "The remaining notes are on the crystal's structure and ground state.", "At its size, the gap in r²SCAN+rVV10 is typically 20 to 40% too narrow, by our tests, and can be under half the real one."]}, "run_times": {"this_property": ["r²SCAN+rVV10 single point, 81 runs: from 10 s (10 atoms, 128 k-points) to 34 s (20 atoms, 64 k-points) on 16 vCPUs, summing to 30 min.", "r²SCAN DFPT permittivity and Born charges with their ground state (10 atoms, 135 k-points, 288-point k-mesh for the density and further k-points of its own for the field's response): 99 s on 16 vCPUs (AMD EPYC).", "phonopy, phonon spectrum and thermal properties from given force constants (10 atoms): 3 s on 4 vCPUs (AMD EPYC).", "phonopy, phonon density of states from given force constants (10 atoms): 2 s on 4 vCPUs (AMD EPYC).", "phonopy, phonon dispersion from given force constants (10 atoms): 2 s on 4 vCPUs (AMD EPYC).", "Together these used 8.5 vCPU-hours."]}}